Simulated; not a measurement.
{"formula": "Sr3Si5", "space_group": "Cmcm", "property": "orbital make-up of the electronic states", "method": {"name": "r²SCAN, with Löwdin's projections of the states", "program": "our DFT code", "known_error": "In our tests on 61 crystals, our DFT code and VASP agreed within 0.05 eV on a centre and 1 point on a share nine times in ten, but another choice of orbitals often changes a share by 10 to 60% of itself, and typically moves a centre by 0.1 eV, or by 0.3 for an early metal's d and 0.7 for a metal's p."}, "notes": ["Our DFT code projects the states on free atoms' orbitals, made orthogonal by Löwdin's method, and our own script averages over energy, so counts and shares are approximate.", "A shell's centre is the mean energy of the middle 80% of its filled states, over all its element's atoms, and its marks are the means around their 10% and 90% points. Its count includes its share of the bonds, so a formally empty shell has one too.", "Energies are from the Fermi level, and states are counted down to −17 eV. A shell may have gaps between its marks, so its centre is a mean and needn't be a level. Weight in a distant band can pull a mark far out, and the centre too.", "Densities of states are of both spins, and are converged to about 5%, except beside narrow peaks and in dips. Those at the Fermi level are averaged over about 0.1 eV, so beside a steep edge they take in its tail.", "The rest of the states lies in shells that aren't named, such as most elements' outer s, or in no orbital, as between the atoms. Most metals' empty p shells aren't projected on, so their neighbours' counts and shares take in part of that weight.", "The empty d shell of Sr is projected on for the shares, and not for the counts.", "The d shell of Sr is wide enough to take in part of the neighbours' states, so its weight at the Fermi level can be too high."], "structure": {"cell": {"a": 9.827, "b": 8.107, "c": 9.845}, "sites": [["Sr", "4c", 0, 0.1653, 0.25], ["Sr", "8e", 0.292, 0, 0], ["Si", "4c", 0, 0.5802, 0.25], ["Si", "8f", 0, 0.1982, 0.5735], ["Si", "8g", 0.1776, 0.7906, 0.25]], "relaxed_in": "r²SCAN", "starting_structure": "a guess, made by putting other elements into another crystal's structure, and relaxing or resizing it with learned potentials"}, "values": {"filled_shells": {"Si 3p": {"electrons_per_atom": 3.2, "centre_eV": -3.14, "lower_mark_eV": -7.9, "upper_mark_eV": -0.9}}, "states_at_the_fermi_level_per_eV_per_atom": 0.39, "mean_states_per_eV_per_atom_in_ranges_from_the_fermi_level": {"−1.5 to 0 eV": 0.33, "−0.3 to 0 eV": 0.4, "0 to 0.3 eV": 0.32, "0 to 1.5 eV": 0.4}, "shares_at_the_fermi_level_percent": {"Si 3p": 51, "Sr 4d": 39, "the rest": 10}, "states_at_the_fermi_level_per_eV_per_atom_of_its_element": {"Sr 4d": 0.41, "Si 3p": 0.32}}, "ground_state": {"method": "r²SCAN", "program": "our DFT code", "energy_above_hull_meV_per_atom": 32, "magnetic_order": "none"}, "notes_on_the_results": {"notes": ["Within 1.5 eV of the Fermi level the density of states, per eV and atom and averaged over about 0.1 eV, is highest (0.76) at the lower end of that range. Within 1.5 eV of the Fermi level it is lowest (0.031) at −0.90 eV.", "The remaining notes are on the crystal's structure and ground state.", "Another structure of this formula, one built by analogy with a form of Yb₃Si₅, in space group P-62m, lies 20 meV per atom below the crystal."]}, "run_times": {"this_property": ["Our DFT code, r²SCAN single point with density of states, 2 runs (16 atoms, 144 k-points, 847-point k-mesh for the density of states): 33 to 44 s each on 16 vCPUs.", "Of these, the runs added for the analysis of the shells (methods run: r²SCAN) used 12 vCPU-minutes.", "Of these, the runs added for the analysis of the Fermi level (methods run: r²SCAN) used 8.8 vCPU-minutes.", "A calculation may also rest on runs that weren't added for it."]}}